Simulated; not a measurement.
{"material": "P6₃/mmc Cr₂AlC(0001) on P6₃/m Ba₄Ta₂O₉(0001)", "family": "metals on semiconductors and insulators", "design": {"substrate": "Ba4Ta2O9", "film": "Cr2AlC", "fit": 1}, "method": "One abrupt interface between two stoichiometric slabs in vacuum, at 0 K, with the film strained to the substrate. Indices are on the axes of each space group's standard setting. Each crystal was relaxed beforehand in r²SCAN+rVV10 in VASP. The learned potential PET-MAD ranked its faces and endings, and with D3 chose the arrangement, and but for magnetic metals and some other magnets set the film's thinning and inner displacements and each slab's far face, which DFT holds as they are. r²SCAN+rVV10 in our DFT code (PAW, 480 eV, dipole correction) relaxed up to 6 Å on each side of the interface, and the same atoms of each slab alone, for up to three pairs of endings. The values are those of the pair with the highest work of separation less the cost of its two cuts, which is the potential's less what the bare slabs gain in DFT. Band edges are those of the unstrained bulk crystals in HSE06, plus any spin–orbit shift from r²SCAN in VASP, lined up by the atoms' potentials in each slab's middle, and followed to the interface along any field there.", "check_against_measurements": {"summary": "The barriers were compared with published measurements on 249 pairs, whatever face was measured and with a pair's two barriers related by its measured gap, and were 0.45 eV off for electrons and 0.53 for holes (root mean square), with the largest misses on wide gaps. Their differences between two substrates under one metal beat predicting none, though for electrons only narrowly without the gaps of over 5 eV, but those between two metals on one substrate didn't: they were 0.44 eV off against 0.38, though 70% of those measured at 0.2 eV or more had the right sign. The works were compared with those of 62 pairs, mostly from liquid drops on ceramics or glass and then raised by 28% (the median by which the solid metals' calculated surface energies exceed their liquids' measured surface tensions), and were 0.76 J/m² too high on average, most of all on nitrides, SiC and diamond, and their differences were worse than predicting none (1.04 against 0.54 J/m²). The dipole is unchecked. Where two metals' barriers were calculated to differ by 0.65 eV or more, the measured difference was typically a third of that, so a ranking of metals is the calculation's, and may not hold in real contacts. The 25 electron barriers that were calculated at 0.6 eV or less, with 1.5 eV or more for holes, were 0.5 eV too low on average. About a fifth of the library was added after this comparison: most of its magnets, ordered alloys and semimetals, every crystal of over 24 atoms, and those with Pr, Nd or a noble gas. Eleven electron barriers with those metals, seven of them Cr's, were then 0.77 eV off, or 0.43 without Cr on BN, which was 2.2 eV too low. Three more were stopped unfinished.", "properties": {"electron barrier": {"bar": "missed, with an error in a change of substrate of 0.63 eV, against a bar of 0.40 and 1.31 for predicting no change", "least_change_taken_as_resolved": "0.65 eV"}, "hole barrier": {"bar": "missed, with an error in a change of substrate of 0.80 eV, against a bar of 0.40 and 1.71 for predicting no change", "least_change_taken_as_resolved": "0.8 eV"}}, "failed": {"a barrier's change between two metals on one substrate": "an error of 0.44 eV, against a bar of 0.40 and 0.38 for predicting no change", "work of separation": "an error in a change of 1.04 J/m², against a bar of 0.45 and 0.54 for predicting no change"}}, "known_limit": "Against measurements of liquid metals on crystals with a gap, this method's works of separation did worse than predicting no change. They are those of ideal, clean faces, and can be many times the measured ones, above all on diamond, SiC and nitrides.", "warnings": ["Cr₂AlC is taken to have no magnetic order, and so has no spin here, whether or not r²SCAN would give it a moment.", "Only those faces of Ba₄Ta₂O₉ that have small cells were tried, so it may have one of lower energy.", "Nothing tests how far the two crystals would react in time, or whether this interface could be grown. Other faces, endings or oxygen contents can give very different values."], "caution": "Some of these results are doubtful; see the notes after them.", "substrate": {"formula": "Ba4Ta2O9", "space_group": "P6_3/m", "lattice_lengths_A": [6.069, 6.069, 16.417], "face": "(0001)", "cells_in_the_ending": 2, "outer_planes_before_relaxing": "Ba, O₆ at 1.8 Å, Ba₂ at 2.2 Å, Ta₂ at 2.6 Å", "on_the_relaxed_bare_face": "each element's outermost atom lies at a depth of 0.0 Å for Ba, 1.3 Å for O and 2.3 Å for Ta", "hse06_gap_eV": 5.6, "r2scan_rvv10_gap_without_spin_orbit_coupling_eV": 4.56, "spin_orbit_coupling_included": true, "bare_ionisation_energy_eV": 4.29, "bare_electron_affinity_eV": -1.31}, "film": {"formula": "Cr2AlC", "space_group": "P6_3/mmc", "lattice_lengths_A": [2.824, 2.824, 12.603], "face": "(0001)", "cells_in_the_ending": 1, "outer_planes_before_relaxing": "Cr, C at 1.1 Å, Cr at 2.1 Å", "on_the_relaxed_bare_face": "each element's outermost atom lies at a depth of 0.0 Å for Cr, 1.0 Å for C and 4.2 Å for Al", "note": "The lattice lengths are the unstrained crystal's, and the bare levels the strained film's.", "bare_work_function_eV": 4.76}, "fit": "19 cells of Cr₂AlC(0001) on 4 of Ba₄Ta₂O₉(0001), with [8-1-70] along [1-210], in 127.6 Å² and 332 atoms; the film is strained by −1.4% and −1.4% in the plane and +0.6% along its normal", "values": {"electron_barrier_eV": 4.77, "hole_barrier_eV": 0.83, "work_of_separation_J_per_m2": 0.27, "shortest_distance_across_A": 3.49, "interface_dipole_eV": 1.3}, "standard_errors": {"work_of_separation_J_per_m2": 0.03, "electron_barrier_eV": 0.01, "hole_barrier_eV": 0.01, "interface_dipole_eV": 0.13, "shortest_distance_across_A": 0.01}, "definitions": {"electron_barrier_eV": "The substrate's conduction edge less the Fermi level.", "hole_barrier_eV": "The Fermi level less the substrate's valence edge.", "work_of_separation_J_per_m2": "The energy to part the interface into two relaxed slabs, with the film still strained.", "shortest_distance_across_A": "The shortest distance between an atom of the substrate and one of the film.", "interface_dipole_eV": "How far joining raises the film's levels against the substrate's, from where a common vacuum level puts them.", "standard_errors": "Rough allowances for tied endings, a field in a slab, charge in r²SCAN's bands or a semimetal's gap on the k-mesh. They aren't statistical, and leave out the method's own error."}, "search": ["the learned potential PET-MAD, with D3's dispersion, relaxed 64 placings of 2 pairs of endings, and has a work of separation of 0.35 J/m² for this one", "Ba₄Ta₂O₉(0001) is made neutral by a partly filled outer plane, and ends, before relaxing and in 2 cells of its face, in Ba, O₆ at 1.8 Å, Ba₂ at 2.2 Å, Ta₂ at 2.6 Å", "Cr₂AlC ends, before relaxing and in one cell of its face, in Cr, C at 1.1 Å, Cr at 2.1 Å"], "other_endings": ["in the same DFT with Cr₂AlC ending in Al, Cr at 2.1 Å, which ranks 0.01 J/m² behind: electron barrier 4.76 eV, hole barrier 0.84 eV, dipole +1.04 eV and work of separation 0.22 J/m², with a bare work function of 4.49 eV for Cr₂AlC and Al–Ba nearest across (its joined cell's furthest atom, of Ba, moved 0.33 Å)", "another pair of endings ties with the first, in this ranking or in the potential's alone, so its values could have come first"], "bonding": "shortest distance across 3.49 Å (Cr–Ba, the film's atom first); contacts within 1.17 times their covalent radii and 0.7 Å of both atoms' shortest: Cr–Ba 4.7 per nm² at 3.49–4.03 Å", "structure": {"cell_A": [[6.069, 10.513, 0.0], [-12.139, 0.0, 0.0], [0.0, 0.0, 51.2]], "symbols": "Ba O O O O O O Ba Ba Ta Ta Ba O O O Ba O O O Ta Ta Ba Ba O O O O O O Ba Ba O O O O O O Ba Ba Ta Ta Ba O O O Ba O O O Ta Ta Ba Ba O O O O O O Ba Ba O O O O O O Ba Ba Ta Ta Ba O O O Ba O O O Ta Ta Ba Ba O O O O O O Ba Ba O O O O O O Ba Ba Ta Ta Ba O O O Ba O O O Ta Ta Ba Ba O O O O O O Ba Ba O O O O O O Ba Ba Ta Ta Ba O O O Ba O O O Ta Ta Ba Ba O O O O O O Ba Ba O O O O O O Ba Ba Ta Ta Ba O O O Ba O O O Ta Ta Ba Ba O O O O O O Ba Al Cr C Cr Al Cr C Cr Al Cr C Cr Al Cr C Cr Al Cr C Cr Al Cr C Cr Al Cr C Cr Al Cr C Cr Al Cr C Cr Al Cr C Cr Al Cr C Cr Al Cr C Cr Al Cr C Cr Al Cr C Cr Al Cr C Cr Al Cr C Cr Al Cr C Cr Al Cr C Cr Al Cr C Cr Al Cr C Cr Al Cr C Cr Al Cr C Cr Al Cr C Cr Al Cr C Cr Al Cr C Cr Al Cr C Cr Al Cr C Cr Al Cr C Cr Al Cr C Cr Al Cr C Cr Al Cr C Cr Al Cr C Cr Al Cr C Cr Al Cr C Cr Al Cr C Cr Al Cr C Cr Al Cr C Cr Al Cr C Cr", "substrate_atoms": 180, "positions_from_the_learned_potential_A": [[0.04, 10.47, 6.5], [-1.27, 9.13, 7.98], [-4.06, 10.03, 7.82], [-3.46, 7.18, 8.01], [-4.52, 4.03, 8.04], [-1.31, 4.54, 8.07], [-0.36, 1.76, 7.99], [-3.04, 1.91, 8.46], [-6.03, 6.81, 8.33], [-2.98, 8.76, 8.82], [-6.09, 3.47, 8.84], [-6.07, 0.0, 10.42], [-4.47, 8.31, 10.29], [-2.72, 10.29, 10.32], [-1.85, 7.77, 10.32], [-3.03, 5.26, 10.16], [-1.46, 2.93, 10.36], [-5.81, 5.0, 10.32], [-4.89, 2.47, 10.35], [-3.03, 8.76, 11.81], [-6.07, 3.5, 11.81], [-3.03, 1.75, 12.26], [-6.07, 7.01, 12.26], [-3.45, 7.12, 12.66], [-1.4, 9.22, 12.66], [-4.25, 9.94, 12.66], [-0.42, 1.86, 12.66], [-4.44, 3.97, 12.66], [-1.21, 4.69, 12.66], [-6.07, 0.0, 14.43], [-3.03, 5.26, 14.43], [-2.62, 3.39, 16.21], [-4.66, 1.29, 16.21], [-1.82, 0.57, 16.21], [-5.65, 8.65, 16.21], [-1.63, 6.55, 16.21], [-4.85, 5.83, 16.21], [-3.03, 8.76, 16.6], [-6.07, 3.5, 16.6], [-3.03, 1.75, 17.05], [-6.07, 7.01, 17.05], [-6.07, 0.0, 18.54], [-1.58, 2.26, 18.54], [-3.32, 0.23, 18.54], [-4.2, 2.76, 18.54], [-3.03, 5.26, 18.54], [-4.61, 7.52, 18.54], [-0.29, 5.49, 18.54], [-1.17, 8.02, 18.54], [-3.03, 1.75, 20.02], [-6.07, 7.01, 20.02], [-3.03, 8.76, 20.47], [-6.07, 3.5, 20.47], [-4.66, 1.29, 20.87], [-1.82, 0.57, 20.87], [-2.62, 3.39, 20.87], [-1.63, 6.55, 20.87], [-4.85, 5.83, 20.87], [-5.65, 8.65, 20.87], [-6.07, 0.0, 22.64], [-3.03, 5.26, 22.64], [-1.4, 9.22, 24.41], [-4.25, 9.94, 24.41], [-3.45, 7.12, 24.41], [-4.44, 3.97, 24.41], [-1.21, 4.69, 24.41], [-0.42, 1.86, 24.41], [-3.03, 1.75, 24.81], [-6.07, 7.01, 24.81], [-3.03, 8.76, 25.27], [-6.07, 3.5, 25.29], [-6.07, 0.01, 26.94], [-4.51, 8.2, 26.71], [-2.77, 10.27, 26.73], [-1.87, 7.73, 26.72], [-3.04, 5.25, 26.72], [-1.45, 3.05, 26.76], [-5.76, 5.04, 26.74], [-4.89, 2.52, 26.75], [-3.07, 8.74, 28.24], [-6.03, 3.51, 28.27], [-3.04, 1.57, 28.79], [-6.09, 7.16, 28.66], [-3.44, 7.05, 29.09], [-1.49, 9.28, 29.02], [-4.34, 9.86, 28.98], [-0.49, 1.93, 29.05], [-4.35, 3.9, 29.11], [-1.09, 4.79, 29.17], [-3.0, 5.24, 30.67], [-6.03, 10.47, 6.5], [4.8, 9.13, 7.98], [2.01, 10.03, 7.82], [2.61, 7.18, 8.01], [1.55, 4.03, 8.04], [-7.38, 4.54, 8.07], [-6.43, 1.76, 7.99], [-9.11, 1.91, 8.46], [0.04, 6.81, 8.33], [3.09, 8.76, 8.82], [-0.02, 3.47, 8.84], [-0.0, 0.0, 10.42], [1.6, 8.31, 10.29], [3.35, 10.29, 10.32], [4.21, 7.77, 10.32], [-9.1, 5.26, 10.16], [-7.53, 2.93, 10.36], [0.26, 5.0, 10.32], [1.18, 2.47, 10.35], [3.03, 8.76, 11.81], [-0.0, 3.5, 11.81], [-9.1, 1.75, 12.26], [-0.0, 7.01, 12.26], [2.62, 7.12, 12.66], [4.66, 9.22, 12.66], [1.82, 9.94, 12.66], [-6.48, 1.86, 12.66], [1.63, 3.97, 12.66], [-7.28, 4.69, 12.66], [0.0, 0.0, 14.43], [3.03, 5.26, 14.43], [-8.69, 3.39, 16.21], [-10.73, 1.29, 16.21], [-7.89, 0.57, 16.21], [0.42, 8.65, 16.21], [-7.7, 6.55, 16.21], [1.21, 5.83, 16.21], [3.03, 8.76, 16.6], [-0.0, 3.5, 16.6], [-9.1, 1.75, 17.05], [-0.0, 7.01, 17.05], [0.0, 0.0, 18.54], [-7.64, 2.26, 18.54], [-9.39, 0.23, 18.54], [-10.27, 2.76, 18.54], [3.03, 5.26, 18.54], [1.46, 7.52, 18.54], [-6.36, 5.49, 18.54], [-7.24, 8.02, 18.54], [-9.1, 1.75, 20.02], [-0.0, 7.01, 20.02], [3.03, 8.76, 20.47], [-0.0, 3.5, 20.47], [-10.73, 1.29, 20.87], [-7.89, 0.57, 20.87], [-8.69, 3.39, 20.87], [-7.7, 6.55, 20.87], [1.21, 5.83, 20.87], [0.42, 8.65, 20.87], [0.0, 0.0, 22.64], [3.03, 5.26, 22.64], [4.66, 9.22, 24.41], [1.82, 9.94, 24.41], [2.62, 7.12, 24.41], [1.63, 3.97, 24.41], [-7.28, 4.69, 24.41], [-6.48, 1.86, 24.41], [-9.1, 1.75, 24.81], [-0.0, 7.01, 24.81], [3.04, 8.76, 25.27], [-0.0, 3.5, 25.29], [-0.01, 0.02, 26.95], [1.56, 8.2, 26.7], [3.3, 10.26, 26.74], [4.2, 7.73, 26.72], [3.03, 5.25, 26.72], [-7.51, 3.04, 26.76], [0.31, 5.04, 26.74], [1.17, 2.51, 26.76], [3.0, 8.73, 28.24], [0.02, 3.51, 28.27], [-9.07, 1.58, 28.78], [-0.02, 7.17, 28.65], [2.64, 7.03, 29.08], [4.59, 9.26, 29.03], [1.72, 9.84, 28.98], [-6.51, 1.91, 29.04], [1.71, 3.87, 29.11], [-7.18, 4.77, 29.17], [-9.09, 5.2, 30.67], [-1.28, 1.58, 44.7], [-0.32, 2.87, 42.51], [-1.92, 3.06, 41.44], [-1.28, 1.58, 40.35], [-0.32, 2.88, 38.24], [-1.28, 1.59, 36.14], [-1.92, 3.06, 35.04], [-0.32, 2.88, 33.99], [1.6, 5.46, 44.7], [2.56, 6.75, 42.51], [0.96, 6.93, 41.44], [1.6, 5.46, 40.35], [2.55, 6.75, 38.24], [1.6, 5.46, 36.14], [0.96, 6.93, 35.03], [2.55, 6.76, 33.99], [1.28, 2.69, 44.7], [2.24, 3.98, 42.51], [0.64, 4.17, 41.44], [1.28, 2.69, 40.35], [2.23, 3.98, 38.24], [1.28, 2.7, 36.14], [0.64, 4.17, 35.04], [2.23, 3.98, 34.0], [-5.11, 10.44, 44.7], [-10.22, 1.21, 42.51], [0.32, 1.4, 41.44], [-5.11, 10.44, 40.35], [-10.22, 1.22, 38.23], [-5.11, 10.44, 36.14], [0.32, 1.4, 35.03], [-10.22, 1.22, 33.98], [4.47, 9.33, 44.7], [-0.64, 0.11, 42.51], [-2.23, 0.29, 41.44], [4.47, 9.33, 40.35], [-0.64, 0.11, 38.24], [4.47, 9.34, 36.14], [-2.24, 0.3, 35.02], [-0.64, 0.11, 33.99], [-7.98, 6.56, 44.7], [-7.03, 7.85, 42.51], [3.52, 8.04, 41.44], [-7.99, 6.56, 40.35], [-7.03, 7.86, 38.24], [-7.99, 6.57, 36.14], [3.51, 8.04, 35.03], [-7.03, 7.85, 33.99], [-8.3, 3.8, 44.7], [-7.35, 5.09, 42.51], [-8.94, 5.27, 41.44], [-8.31, 3.8, 40.35], [-7.35, 5.09, 38.24], [-8.3, 3.8, 36.14], [-8.95, 5.28, 35.03], [-7.34, 5.1, 33.99], [-8.62, 1.03, 44.7], [-7.67, 2.32, 42.51], [-9.26, 2.51, 41.44], [-8.62, 1.03, 40.35], [-7.67, 2.32, 38.23], [-8.62, 1.03, 36.13], [-9.26, 2.51, 35.03], [-7.67, 2.34, 33.99], [-2.87, 8.78, 44.7], [-1.92, 10.07, 42.51], [-3.51, 10.25, 41.44], [-2.87, 8.78, 40.35], [-1.92, 10.07, 38.23], [-2.87, 8.78, 36.13], [-3.52, 10.26, 35.02], [-1.92, 10.07, 33.98], [-3.19, 6.01, 44.7], [-2.24, 7.3, 42.51], [-3.83, 7.49, 41.44], [-3.19, 6.01, 40.35], [-2.24, 7.3, 38.24], [-3.19, 6.02, 36.14], [-3.83, 7.49, 35.03], [-2.24, 7.3, 33.99], [-5.43, 7.67, 44.7], [-4.47, 8.96, 42.51], [-6.07, 9.15, 41.44], [-5.43, 7.67, 40.35], [-4.47, 8.96, 38.24], [-5.43, 7.68, 36.14], [-6.07, 9.15, 35.03], [-4.47, 8.96, 33.98], [-5.75, 4.9, 44.7], [-4.79, 6.19, 42.51], [-6.39, 6.38, 41.44], [-5.75, 4.9, 40.35], [-4.79, 6.2, 38.24], [-5.75, 4.91, 36.14], [-6.39, 6.38, 35.05], [-4.8, 6.2, 33.99], [-6.07, 2.14, 44.7], [-5.11, 3.43, 42.51], [-6.71, 3.61, 41.44], [-6.07, 2.14, 40.35], [-5.11, 3.43, 38.24], [-6.07, 2.14, 36.13], [-6.71, 3.62, 35.03], [-5.11, 3.44, 33.99], [-0.32, 9.88, 44.7], [-5.43, 0.66, 42.51], [-7.03, 0.85, 41.44], [-0.32, 9.88, 40.35], [-5.43, 0.66, 38.23], [-0.32, 9.89, 36.13], [-7.03, 0.85, 35.01], [-5.43, 0.67, 33.98], [-0.64, 7.12, 44.7], [0.32, 8.41, 42.51], [-1.28, 8.59, 41.44], [-0.64, 7.12, 40.35], [0.32, 8.41, 38.23], [-0.64, 7.12, 36.14], [-1.28, 8.6, 35.02], [0.32, 8.4, 33.98], [-0.96, 4.35, 44.7], [0.0, 5.64, 42.51], [-1.6, 5.83, 41.44], [-0.96, 4.35, 40.35], [-0.0, 5.65, 38.24], [-0.96, 4.36, 36.14], [-1.6, 5.83, 35.03], [0.0, 5.64, 33.98], [-3.51, 3.24, 44.7], [-2.56, 4.53, 42.51], [-4.15, 4.72, 41.44], [-3.51, 3.24, 40.35], [-2.56, 4.54, 38.24], [-3.51, 3.25, 36.14], [-4.15, 4.73, 35.03], [-2.55, 4.52, 34.0], [-3.83, 0.48, 44.7], [-2.87, 1.77, 42.51], [-4.47, 1.95, 41.44], [-3.83, 0.48, 40.35], [-2.88, 1.77, 38.24], [-3.83, 0.48, 36.13], [-4.47, 1.96, 35.02], [-2.88, 1.78, 33.99], [1.92, 8.22, 44.7], [2.88, 9.51, 42.51], [1.28, 9.7, 41.44], [1.92, 8.22, 40.35], [2.87, 9.52, 38.23], [1.92, 8.23, 36.14], [1.28, 9.7, 35.02], [2.87, 9.51, 33.98]], "relaxed_positions_A": [[0.04, 10.47, 6.5], [-1.27, 9.13, 7.98], [-4.06, 10.03, 7.82], [-3.46, 7.18, 8.01], [-4.52, 4.03, 8.04], [-1.31, 4.54, 8.07], [-0.36, 1.76, 7.99], [-3.04, 1.91, 8.46], [-6.03, 6.81, 8.33], [-2.98, 8.76, 8.82], [-6.09, 3.47, 8.84], [-6.07, 0.0, 10.42], [-4.47, 8.31, 10.29], [-2.72, 10.29, 10.32], [-1.85, 7.77, 10.32], [-3.03, 5.26, 10.16], [-1.46, 2.93, 10.36], [-5.81, 5.0, 10.32], [-4.89, 2.47, 10.35], [-3.03, 8.76, 11.81], [-6.07, 3.5, 11.81], [-3.03, 1.75, 12.26], [-6.07, 7.01, 12.26], [-3.45, 7.12, 12.66], [-1.4, 9.22, 12.66], [-4.25, 9.94, 12.66], [-0.42, 1.86, 12.66], [-4.44, 3.97, 12.66], [-1.21, 4.69, 12.66], [-6.07, 0.0, 14.43], [-3.03, 5.26, 14.43], [-2.62, 3.39, 16.21], [-4.66, 1.29, 16.21], [-1.82, 0.57, 16.21], [-5.65, 8.65, 16.21], [-1.63, 6.55, 16.21], [-4.85, 5.83, 16.21], [-3.03, 8.76, 16.6], [-6.07, 3.5, 16.6], [-3.03, 1.75, 17.05], [-6.07, 7.01, 17.05], [-6.07, 0.0, 18.54], [-1.58, 2.26, 18.54], [-3.32, 0.23, 18.54], [-4.2, 2.76, 18.54], [-3.03, 5.26, 18.54], [-4.61, 7.52, 18.54], [-0.29, 5.49, 18.54], [-1.17, 8.02, 18.54], [-3.03, 1.75, 20.02], [-6.07, 7.01, 20.02], [-3.03, 8.76, 20.47], [-6.07, 3.5, 20.47], [-4.66, 1.29, 20.87], [-1.82, 0.57, 20.87], [-2.62, 3.39, 20.87], [-1.63, 6.55, 20.87], [-4.85, 5.83, 20.87], [-5.65, 8.65, 20.87], [-6.07, 0.0, 22.64], [-3.03, 5.26, 22.64], [-1.4, 9.22, 24.41], [-4.25, 9.94, 24.41], [-3.45, 7.12, 24.41], [-4.44, 3.97, 24.41], [-1.21, 4.69, 24.41], [-0.42, 1.86, 24.41], [-3.03, 1.75, 24.81], [-6.07, 7.01, 24.81], [-3.03, 8.76, 25.25], [-6.07, 3.5, 25.27], [-6.07, 0.01, 26.9], [-4.5, 8.2, 26.71], [-2.78, 10.26, 26.74], [-1.87, 7.74, 26.73], [-3.04, 5.25, 26.68], [-1.44, 3.04, 26.78], [-5.76, 5.03, 26.75], [-4.89, 2.51, 26.76], [-3.06, 8.74, 28.23], [-6.03, 3.5, 28.26], [-3.02, 1.57, 28.76], [-6.08, 7.17, 28.64], [-3.42, 7.03, 29.07], [-1.49, 9.29, 29.05], [-4.35, 9.82, 29.0], [-0.44, 1.92, 29.07], [-4.33, 3.9, 29.09], [-1.07, 4.78, 29.18], [-2.99, 5.22, 30.61], [-6.03, 10.47, 6.5], [4.8, 9.13, 7.98], [2.01, 10.03, 7.82], [2.61, 7.18, 8.01], [1.55, 4.03, 8.04], [-7.38, 4.54, 8.07], [-6.43, 1.76, 7.99], [-9.11, 1.91, 8.46], [0.04, 6.81, 8.33], [3.09, 8.76, 8.82], [-0.02, 3.47, 8.84], [-0.0, 0.0, 10.42], [1.6, 8.31, 10.29], [3.35, 10.29, 10.32], [4.21, 7.77, 10.32], [-9.1, 5.26, 10.16], [-7.53, 2.93, 10.36], [0.26, 5.0, 10.32], [1.18, 2.47, 10.35], [3.03, 8.76, 11.81], [0.0, 3.5, 11.81], [-9.1, 1.75, 12.26], [0.0, 7.01, 12.26], [2.62, 7.12, 12.66], [4.66, 9.22, 12.66], [1.82, 9.94, 12.66], [-6.48, 1.86, 12.66], [1.63, 3.97, 12.66], [-7.28, 4.69, 12.66], [0.0, 0.0, 14.43], [3.03, 5.26, 14.43], [-8.69, 3.39, 16.21], [-10.73, 1.29, 16.21], [-7.89, 0.57, 16.21], [0.42, 8.65, 16.21], [-7.7, 6.55, 16.21], [1.21, 5.83, 16.21], [3.03, 8.76, 16.6], [0.0, 3.5, 16.6], [-9.1, 1.75, 17.05], [0.0, 7.01, 17.05], [0.0, 0.0, 18.54], [-7.64, 2.26, 18.54], [-9.39, 0.23, 18.54], [-10.27, 2.76, 18.54], [3.03, 5.26, 18.54], [1.46, 7.52, 18.54], [-6.36, 5.49, 18.54], [-7.24, 8.02, 18.54], [-9.1, 1.75, 20.02], [0.0, 7.01, 20.02], [3.03, 8.76, 20.47], [0.0, 3.5, 20.47], [-10.73, 1.29, 20.87], [-7.89, 0.57, 20.87], [-8.69, 3.39, 20.87], [-7.7, 6.55, 20.87], [1.21, 5.83, 20.87], [0.42, 8.65, 20.87], [0.0, 0.0, 22.64], [3.03, 5.26, 22.64], [4.66, 9.22, 24.41], [1.82, 9.94, 24.41], [2.62, 7.12, 24.41], [1.63, 3.97, 24.41], [-7.28, 4.69, 24.41], [-6.48, 1.86, 24.41], [-9.1, 1.75, 24.81], [0.0, 7.01, 24.81], [3.04, 8.76, 25.25], [-0.0, 3.5, 25.27], [-0.0, 0.01, 26.9], [1.57, 8.2, 26.71], [3.29, 10.26, 26.74], [4.2, 7.74, 26.73], [3.03, 5.25, 26.68], [-7.51, 3.04, 26.78], [0.31, 5.03, 26.75], [1.17, 2.5, 26.76], [3.01, 8.73, 28.24], [0.04, 3.5, 28.26], [-9.07, 1.57, 28.76], [-0.01, 7.18, 28.64], [2.66, 7.03, 29.07], [4.58, 9.29, 29.05], [1.71, 9.82, 28.99], [-6.5, 1.92, 29.07], [1.74, 3.88, 29.08], [-7.15, 4.78, 29.18], [-9.06, 5.2, 30.6], [-1.28, 1.59, 44.64], [-0.32, 2.88, 42.46], [-1.92, 3.06, 41.38], [-1.28, 1.59, 40.29], [-0.32, 2.87, 38.2], [-1.28, 1.58, 36.1], [-1.91, 3.06, 35.01], [-0.32, 2.89, 33.97], [1.6, 5.46, 44.64], [2.56, 6.75, 42.46], [0.96, 6.94, 41.38], [1.6, 5.46, 40.29], [2.56, 6.75, 38.2], [1.59, 5.46, 36.12], [0.96, 6.93, 35.02], [2.55, 6.74, 33.99], [1.28, 2.69, 44.64], [2.24, 3.98, 42.46], [0.64, 4.17, 41.38], [1.28, 2.69, 40.29], [2.24, 3.98, 38.2], [1.27, 2.69, 36.11], [0.64, 4.17, 35.02], [2.24, 3.99, 34.0], [-5.11, 10.44, 44.64], [-10.22, 1.22, 42.46], [0.32, 1.4, 41.38], [-5.11, 10.44, 40.29], [-10.22, 1.21, 38.19], [-5.11, 10.44, 36.09], [0.32, 1.4, 34.99], [-10.22, 1.23, 33.96], [4.47, 9.33, 44.64], [-0.64, 0.11, 42.46], [-2.24, 0.3, 41.38], [4.47, 9.33, 40.29], [-0.63, 0.11, 38.2], [4.47, 9.34, 36.1], [-2.24, 0.3, 34.98], [-0.64, 0.11, 33.96], [-7.98, 6.57, 44.64], [-7.03, 7.86, 42.46], [3.51, 8.04, 41.38], [-7.99, 6.57, 40.29], [-7.03, 7.86, 38.2], [-7.99, 6.57, 36.12], [3.52, 8.04, 35.0], [-7.03, 7.84, 33.97], [-8.3, 3.8, 44.64], [-7.35, 5.09, 42.46], [-8.94, 5.28, 41.38], [-8.31, 3.8, 40.29], [-7.35, 5.09, 38.21], [-8.3, 3.79, 36.12], [-8.94, 5.27, 35.03], [-7.35, 5.09, 33.99], [-8.62, 1.03, 44.64], [-7.67, 2.32, 42.46], [-9.26, 2.51, 41.38], [-8.63, 1.03, 40.29], [-7.66, 2.32, 38.2], [-8.62, 1.03, 36.1], [-9.26, 2.51, 35.01], [-7.67, 2.35, 33.97], [-2.87, 8.78, 44.64], [-1.92, 10.07, 42.46], [-3.51, 10.25, 41.38], [-2.88, 8.78, 40.29], [-1.91, 10.07, 38.2], [-2.88, 8.78, 36.1], [-3.52, 10.25, 34.98], [-1.92, 10.07, 33.96], [-3.19, 6.01, 44.64], [-2.24, 7.3, 42.46], [-3.83, 7.49, 41.38], [-3.19, 6.01, 40.29], [-2.24, 7.31, 38.2], [-3.19, 6.02, 36.12], [-3.83, 7.49, 35.01], [-2.24, 7.29, 33.98], [-5.43, 7.67, 44.64], [-4.47, 8.96, 42.46], [-6.07, 9.15, 41.38], [-5.43, 7.67, 40.29], [-4.47, 8.97, 38.2], [-5.43, 7.68, 36.11], [-6.07, 9.15, 34.98], [-4.47, 8.95, 33.96], [-5.75, 4.91, 44.64], [-4.79, 6.2, 42.46], [-6.39, 6.38, 41.38], [-5.75, 4.91, 40.29], [-4.79, 6.2, 38.2], [-5.75, 4.9, 36.12], [-6.39, 6.38, 35.02], [-4.8, 6.19, 33.99], [-6.07, 2.14, 44.64], [-5.11, 3.43, 42.46], [-6.71, 3.62, 41.38], [-6.07, 2.14, 40.29], [-5.11, 3.43, 38.2], [-6.07, 2.13, 36.1], [-6.71, 3.61, 35.01], [-5.11, 3.45, 33.98], [-0.32, 9.89, 44.64], [-5.43, 0.66, 42.46], [-7.03, 0.85, 41.38], [-0.32, 9.89, 40.29], [-5.43, 0.66, 38.19], [-0.32, 9.89, 36.09], [-7.03, 0.85, 34.98], [-5.43, 0.67, 33.96], [-0.64, 7.12, 44.64], [0.32, 8.41, 42.46], [-1.28, 8.59, 41.38], [-0.64, 7.12, 40.29], [0.32, 8.42, 38.2], [-0.64, 7.13, 36.11], [-1.28, 8.6, 34.99], [0.32, 8.39, 33.97], [-0.96, 4.35, 44.64], [-0.0, 5.64, 42.46], [-1.6, 5.83, 41.38], [-0.96, 4.35, 40.29], [-0.0, 5.65, 38.2], [-0.96, 4.35, 36.12], [-1.59, 5.83, 35.02], [-0.0, 5.64, 33.98], [-3.51, 3.25, 44.64], [-2.56, 4.54, 42.46], [-4.15, 4.72, 41.38], [-3.51, 3.25, 40.29], [-2.56, 4.54, 38.2], [-3.52, 3.24, 36.12], [-4.15, 4.72, 35.03], [-2.56, 4.54, 34.0], [-3.83, 0.48, 44.64], [-2.88, 1.77, 42.46], [-4.47, 1.96, 41.38], [-3.83, 0.48, 40.29], [-2.87, 1.77, 38.2], [-3.83, 0.48, 36.09], [-4.47, 1.96, 34.99], [-2.88, 1.79, 33.97], [1.92, 8.23, 44.64], [2.87, 9.52, 42.46], [1.28, 9.7, 41.38], [1.92, 8.23, 40.29], [2.88, 9.52, 38.2], [1.92, 8.23, 36.11], [1.28, 9.7, 34.98], [2.87, 9.51, 33.96]], "largest_force_eV_per_A": 0.068}, "notes_on_the_results": {"warnings": ["Ba₄Ta₂O₉'s bare levels, and so the dipole, are those of its partly filled plane, and may be far from a real surface's. So may the line-up, where the crystals hardly bond."]}, "run_times": ["structure search with the learned potential PET-MAD and D3 (332 atoms): 704 s on 16 vCPUs (AMD EPYC).", "r²SCAN+rVV10 potentials and edges of a bulk crystal in our DFT code (30 atoms): 9 s on 16 vCPUs (AMD EPYC).", "HSE06 band edges of a bulk crystal in our DFT code (30 atoms): 21 s on 60 vCPUs (AMD EPYC).", "r²SCAN+rVV10 relaxation of a slab in our DFT code, 5 runs (152 to 332 atoms): 167 to 3,743 s each on 16 vCPUs (Intel Xeon).", "r²SCAN+rVV10 single point of a slab in our DFT code, 5 runs (152 to 332 atoms): 108 to 879 s each on 16 vCPUs (Intel Xeon)."]}